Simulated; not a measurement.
{"formula": "SrGa4Te7", "space_group": "Pmn2_1", "property": "Bader charges", "method": {"name": "r²SCAN+rVV10, with Bader's analysis of the density", "program": "our DFT code", "known_error": "In our tests on over 100 crystals, our DFT code's and VASP's mean charges of an element differed by 0.01 e in the median, and by about 0.3 e at most, in perchlorates, where our DFT code's match a calculation with all the electrons."}, "notes": ["Sites are numbered by element in the order of the structure's list, and are given only where an element's atoms differ by 0.05 e or more.", "A Bader charge is not an oxidation state: in a salt it's usually smaller, and in an alloy it also counts how the atoms share the space.", "Our own script averages the atoms' charges, and gives any maximum of the density on a bond between two like atoms of a non-metal or metalloid to those atoms.", "The values leave out spin–orbit coupling.", "The remaining notes are on the crystal's structure and ground state.", "The gap in r²SCAN+rVV10 is typically 20 to 30% too narrow, by our tests.", "With spin–orbit coupling a gap in r²SCAN+rVV10 is usually too narrow, so it needn't be nearer the real one than the gap without."], "caution": "The crystal's structure or ground state is in some doubt; see the notes after the results.", "values": {"mean_charges_e": {"Sr": 1.55, "Ga": 0.68, "Te": -0.61}, "charges_of_unlike_sites_e": {"Te1": -0.66, "Te2": -0.64, "Te3": -0.63, "Te4": -0.53}, "mean_basin_volumes_Å3": {"Sr": 25.2, "Ga": 17.6, "Te": 43.3}}, "structure": {"cell": {"a": 16.67, "b": 7.031, "c": 6.813}, "sites": [["Sr", "2a", 0, 0.1027, 0], ["Ga", "4b", 0.1224, 0.6558, 0.2625], ["Ga", "4b", 0.2502, 0.8311, 0.7729], ["Te", "2a", 0, 0.8406, 0.4113], ["Te", "4b", 0.1118, 0.6997, 0.883], ["Te", "4b", 0.1126, 0.3046, 0.3808], ["Te", "4b", 0.2398, 0.1925, 0.882]], "relaxed_in": "r²SCAN+rVV10", "starting_structure": "a guess, made by putting other elements into a known structure and scaling its cell"}, "ground_state": {"method": "r²SCAN+rVV10", "program": "our DFT code", "energy_above_hull_meV_per_atom": 52, "magnetic_order": "none"}, "notes_on_the_results": {"notes": ["The remaining notes are on the crystal's structure and ground state.", "The ground state's band edges weren't searched for again with spin–orbit coupling, so its gap with that may be too wide."]}, "run_times": {"this_property": ["Our DFT code, r²SCAN+rVV10 single point with Bader charges (24 atoms, 60 k-points): 45 s on 16 vCPUs (AMD EPYC)."]}}